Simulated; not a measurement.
{"formula": "Ba3Ni2Zn", "space_group": "Pnma", "property": "Bader charges", "method": {"name": "r²SCAN, with Bader's analysis of the density", "program": "our DFT code", "known_error": "In our tests on over 100 crystals, our DFT code's and VASP's mean charges of an element differed by 0.01 e in the median, and by about 0.3 e at most, in perchlorates, where our DFT code's match a calculation with all the electrons."}, "notes": ["Sites are numbered by element in the order of the structure's list, and are given only where an element's atoms differ by 0.05 e or more.", "A Bader charge is not an oxidation state: in a salt it's usually smaller, and in an alloy it also counts how the atoms share the space.", "Our own script averages the atoms' charges, and gives any maximum of the density on a bond between two like atoms of a non-metal or metalloid to those atoms.", "Electrons between the atoms, as in an electride, count as an atom's unless the density has a maximum there."], "values": {"mean_charges_e": {"Ba": 0.96, "Ni": -1.19, "Zn": -0.49}, "charges_of_unlike_sites_e": {"Ba1": 0.98, "Ba2": 0.91, "Ba3": 0.99, "Ni1": -1.35, "Ni2": -1.04}, "mean_basin_volumes_Å3": {"Ba": 33.2, "Ni": 31.4, "Zn": 23.0}}, "structure": {"cell": {"a": 12.551, "b": 4.468, "c": 13.21}, "sites": [["Ba", "4c", 0.0726, 0.25, 0.1148], ["Ba", "4c", 0.1854, 0.25, 0.8026], ["Ba", "4c", 0.3772, 0.25, 0.0479], ["Ni", "4c", 0.2962, 0.25, 0.461], ["Ni", "4c", 0.4373, 0.25, 0.8242], ["Zn", "4c", 0.1303, 0.25, 0.3599]], "relaxed_in": "r²SCAN", "starting_structure": "a guess, made by putting other elements into a known structure and scaling its cell"}, "ground_state": {"method": "r²SCAN", "program": "our DFT code", "energy_above_hull_meV_per_atom": 129, "magnetic_order": "none"}, "run_times": {"this_property": ["Our DFT code, r²SCAN single point with Bader charges (24 atoms, 126 k-points): 72 s on 16 vCPUs (Intel Xeon)."]}}